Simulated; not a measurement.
{"formula": "Ba2Zn5Si3", "space_group": "P4mm", "property": "plasma frequency and Fermi velocity", "method": {"name": "r²SCAN", "program": "The DFT code and BoltzTraP2 26.3.1", "known_error": "In our tests on 28 metals, its plasma frequencies missed the measured ones by 13% in the median and were mostly too high, most of all in the magnets Fe and FeSn, at 1.7 and 2.6 times the measured."}, "notes": ["BoltzTraP2 interpolated the bands from 654 irreducible k-points. The sums over the Fermi surface are at 300 K, without spin–orbit coupling. The plasma frequency is Drude's, unscreened. All electrons are taken to have one mean free path λ, which isn't calculated. Correlations that make electrons heavier are left out."], "values": {"plasma_frequency_eV": 3.4, "rms_fermi_velocity_1e5_m_per_s": 5.75, "resistivity_times_mean_free_path_1e-16_ohm_m2": 27.1, "lowest_plasma_frequency_eV": 2.04, "highest_plasma_frequency_eV": 3.91, "resistivity_times_mean_free_path_along_best_axis_1e-16_ohm_m2": 21.3, "resistivity_times_mean_free_path_along_worst_axis_1e-16_ohm_m2": 59.1}, "structure": {"cell": {"a": 4.414, "c": 10.62}, "sites": [["Ba", "1a", 0, 0, 0], ["Ba", "1b", 0.5, 0.5, 0.4884], ["Zn", "1a", 0, 0, 0.6145], ["Zn", "2c", 0.5, 0, 0.2421], ["Zn", "2c", 0.5, 0, 0.7492], ["Si", "1a", 0, 0, 0.3703], ["Si", "1b", 0.5, 0.5, 0.1138], ["Si", "1b", 0.5, 0.5, 0.8785]], "relaxed_in": "r²SCAN", "starting_structure": "a guess, made by putting other elements into another crystal's structure, and relaxing or resizing it with learned potentials"}, "ground_state": {"method": "r²SCAN", "program": "dft", "energy_above_hull_meV_per_atom": 31, "magnetic_order": "none"}, "notes_on_the_results": {"notes": ["The plasma frequency is 3.91 eV in the ab plane and 2.04 along c, with a root mean square of 3.40. On their own k-mesh, these sums have 0.28 states per eV and atom at the Fermi level.", "The resistivity times λ is 21.3 × 10⁻¹⁶ Ω m² in the ab plane and 59.1 along c, with a harmonic mean of 27.1."]}, "run_times": {"this_property": ["r²SCAN single point with band energies (10 atoms, 256 k-points, bands at 50 k-points): 24 s on 4 vCPUs (AMD EPYC).", "r²SCAN single point with band energies, 6 runs (10 atoms, 256 k-points): from 9 s (bands at 105 k-points) to 26 s (bands at 654 k-points) on 16 vCPUs (AMD EPYC), summing to 1.7 min.", "BoltzTraP2, band interpolation and Boltzmann transport, 4 runs (10 atoms): from 6 s (5 bands, 50 irreducible k-points) to 10 s (6 bands, 654 irreducible k-points) on 4 vCPUs (AMD EPYC), summing to 30 s.", "Together these used 30 vCPU-minutes."]}}